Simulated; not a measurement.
{"series": "Adsorption of the hydrogen halides on GaAs(100)-(2×2), ending in As–S pairs", "what_changes": "the halogen", "about": "These values are gathered from the members' own records, and the series may have further members that aren't given here. A pair of members is compared in the methods that have both. The methods disagree on it if two put it in opposite orders, each by more than any stated margin, and it's otherwise too close to tell if one is within that margin. Signs are counted likewise. A percentage is null where the mean size is within the margin. Agreement between methods doesn't show that they're right.", "quantities": [{"quantity": "adsorption energy, in eV", "methods_and_checks": ["Plane-wave PAW DFT, with one adsorbate in a periodic slab's cell. A learned potential proposed the poses, r²SCAN+rVV10 relaxed the best, and the other functionals took its lowest structure, which they relaxed again on metals and left as it was elsewhere, so another form may be lower in them. Each value is for the lowest structure found in which the adsorbate stays whole, counted from the clean slab and the free adsorbate, and is negative for binding. A member that reacted in every start, or in effect in its lowest structure, is missing. Reactions weren't searched for and no barrier was calculated, so a member with no remark on a lower product may be only metastable too. Members can also differ in their cell, as each one's coverage shows, and unlike surfaces in their slab's thickness and in how fully they're ended."], "members": [{"member": "HF", "note": "0.8 per nm²; hydrogen-bonded; its class is unchecked against measurements", "r²SCAN+rVV10": -0.39, "rev-vdW-DF2": -0.35, "RPBE-D3": -0.3, "HSE06-D3": -0.34, "ωB97M-V": -0.36}, {"member": "HCl", "note": "0.8 per nm²; hydrogen-bonded; its class is unchecked against measurements", "r²SCAN+rVV10": -0.37, "rev-vdW-DF2": -0.35, "RPBE-D3": -0.34, "HSE06-D3": -0.41, "ωB97M-V": -0.35}, {"member": "HBr", "note": "0.8 per nm²; hydrogen-bonded; its class is unchecked against measurements", "r²SCAN+rVV10": -0.41, "rev-vdW-DF2": -0.39, "RPBE-D3": -0.38, "HSE06-D3": -0.48, "ωB97M-V": -0.35}], "agreement": {"margin": 0.05, "all methods": {"on_each_member's_sign": {"agree": 3, "disagree": 0}, "on_each_pair's_order": {"agree": 0, "disagree": 0, "too_close_to_tell": 3}}, "rev-vdW-DF2 against r²SCAN+rVV10": {"on_each_member's_sign": {"agree": 3, "disagree": 0}, "on_each_pair's_order": {"agree": 0, "disagree": 0, "too_close_to_tell": 3}, "mean_difference": 0.0267, "mean_absolute_difference_as_percent_of_the_mean_size": 6.8, "mean_absolute_difference_in_changes_between_members_as_percent_of_their_mean_size": null}, "RPBE-D3 against r²SCAN+rVV10": {"on_each_member's_sign": {"agree": 3, "disagree": 0}, "on_each_pair's_order": {"agree": 0, "disagree": 0, "too_close_to_tell": 3}, "mean_difference": 0.05, "mean_absolute_difference_as_percent_of_the_mean_size": 12.8, "mean_absolute_difference_in_changes_between_members_as_percent_of_their_mean_size": null}, "HSE06-D3 against r²SCAN+rVV10": {"on_each_member's_sign": {"agree": 3, "disagree": 0}, "on_each_pair's_order": {"agree": 0, "disagree": 0, "too_close_to_tell": 3}, "mean_difference": -0.02, "mean_absolute_difference_as_percent_of_the_mean_size": 13.7, "mean_absolute_difference_in_changes_between_members_as_percent_of_their_mean_size": null}, "ωB97M-V against r²SCAN+rVV10": {"on_each_member's_sign": {"agree": 3, "disagree": 0}, "on_each_pair's_order": {"agree": 0, "disagree": 0, "too_close_to_tell": 3}, "mean_difference": 0.0367, "mean_absolute_difference_as_percent_of_the_mean_size": 9.4, "mean_absolute_difference_in_changes_between_members_as_percent_of_their_mean_size": null}}}]}